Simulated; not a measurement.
{"material": "P4₂/n Nb₃Si(120) on Fd-3m Si(100)", "family": "metals on semiconductors and insulators", "design": {"substrate": "Si", "film": "Nb3Si", "fit": 1}, "method": "One abrupt interface between two stoichiometric slabs in vacuum, at 0 K, with the film strained to the substrate. Indices are on the axes of each space group's standard setting. Each crystal was relaxed beforehand in r²SCAN+rVV10 in VASP. The learned potential PET-MAD ranked its faces and endings, and with D3 chose the arrangement, and but for magnetic metals and some other magnets set the film's thinning and inner displacements and each slab's far face, which DFT holds as they are. r²SCAN+rVV10 in our DFT code (PAW, 480 eV, dipole correction) relaxed up to 6 Å on each side of the interface, and the same atoms of each slab alone, for up to three pairs of endings. The values are those of the pair with the highest work of separation less the cost of its two cuts, which is the potential's less what the bare slabs gain in DFT. Band edges are those of the unstrained bulk crystals in HSE06, plus any spin–orbit shift from r²SCAN in VASP, lined up by the atoms' potentials in each slab's middle, and followed to the interface along any field there.", "check_against_measurements": {"summary": "The barriers were compared with published measurements on 249 pairs, whatever face was measured and with a pair's two barriers related by its measured gap, and were 0.45 eV off for electrons and 0.53 for holes (root mean square), with the largest misses on wide gaps. Their differences between two substrates under one metal beat predicting none, though for electrons only narrowly without the gaps of over 5 eV, but those between two metals on one substrate didn't: they were 0.44 eV off against 0.38, though 70% of those measured at 0.2 eV or more had the right sign. The works were compared with those of 62 pairs, mostly from liquid drops on ceramics or glass and then raised by 28% (the median by which the solid metals' calculated surface energies exceed their liquids' measured surface tensions), and were 0.76 J/m² too high on average, most of all on nitrides, SiC and diamond, and their differences were worse than predicting none (1.04 against 0.54 J/m²). The dipole is unchecked. Where two metals' barriers were calculated to differ by 0.65 eV or more, the measured difference was typically a third of that, so a ranking of metals is the calculation's, and may not hold in real contacts. The 25 electron barriers that were calculated at 0.6 eV or less, with 1.5 eV or more for holes, were 0.5 eV too low on average. About a fifth of the library was added after this comparison: most of its magnets, ordered alloys and semimetals, every crystal of over 24 atoms, and those with Pr, Nd or a noble gas. Eleven electron barriers with those metals, seven of them Cr's, were then 0.77 eV off, or 0.43 without Cr on BN, which was 2.2 eV too low. Three more were stopped unfinished.", "properties": {"electron barrier": {"bar": "missed, with an error in a change of substrate of 0.63 eV, against a bar of 0.40 and 1.31 for predicting no change", "least_change_taken_as_resolved": "0.65 eV"}, "hole barrier": {"bar": "missed, with an error in a change of substrate of 0.80 eV, against a bar of 0.40 and 1.71 for predicting no change", "least_change_taken_as_resolved": "0.8 eV"}}, "failed": {"a barrier's change between two metals on one substrate": "an error of 0.44 eV, against a bar of 0.40 and 0.38 for predicting no change", "work of separation": "an error in a change of 1.04 J/m², against a bar of 0.45 and 0.54 for predicting no change"}}, "known_limit": "Against measurements of liquid metals on crystals with a gap, this method's works of separation did worse than predicting no change. They are those of ideal, clean faces, and can be many times the measured ones, above all on diamond, SiC and nitrides. Our DFT code often warns that a k-mesh, which is shifted off Γ, lacks the crystal's symmetry. For 107 bulk crystals with that warning, the HSE06 gaps were within 0.1 eV of VASP's. Its effect on the slabs is untested.", "warnings": ["Only those faces of Nb₃Si that have small cells were tried, so it may have one of lower energy.", "Nothing tests how far the two crystals would react in time, or whether this interface could be grown. Other faces, endings or oxygen contents can give very different values."], "caution": "Some of these results are doubtful; see the notes after them.", "substrate": {"formula": "Si", "space_group": "Fd-3m", "lattice_lengths_A": [5.431, 5.431, 5.431], "face": "(100)", "cells_in_the_ending": 1, "outer_planes_before_relaxing": "Si, Si at 1.4 Å, Si at 2.7 Å", "hse06_gap_eV": 1.12, "r2scan_rvv10_gap_without_spin_orbit_coupling_eV": 0.72, "spin_orbit_coupling_included": false, "bare_ionisation_energy_eV": 5.29, "bare_electron_affinity_eV": 4.17}, "film": {"formula": "Nb3Si", "space_group": "P4_2/n", "lattice_lengths_A": [10.206, 10.206, 5.192], "face": "(120)", "cells_in_the_ending": 1, "outer_planes_before_relaxing": "Nb₂Si, Nb₄Si at 0.6 Å, Nb₄Si at 0.8 Å, Nb₂Si at 1.4 Å", "on_the_relaxed_bare_face": "each element's outermost atom lies at a depth of 0.0 Å for Si and 0.4 Å for Nb", "note": "The lattice lengths are the unstrained crystal's, and the bare levels the strained film's.", "bare_work_function_eV": 4.33}, "fit": "1 cell of Nb₃Si(120) on 8 of Si(100), with [001] along [001], in 118.0 Å² and 248 atoms; the film is strained by +4.6% and −4.8% in the plane and +0.6% along its normal", "values": {"electron_barrier_eV": 0.49, "hole_barrier_eV": 0.62, "work_of_separation_J_per_m2": 3.24, "shortest_distance_across_A": 2.45, "interface_dipole_eV": -0.33}, "standard_errors": {"electron_barrier_eV": 0.01, "hole_barrier_eV": 0.01, "interface_dipole_eV": 0.12, "shortest_distance_across_A": 0.06}, "definitions": {"electron_barrier_eV": "The substrate's conduction edge less the Fermi level.", "hole_barrier_eV": "The Fermi level less the substrate's valence edge.", "work_of_separation_J_per_m2": "The energy to part the interface into two relaxed slabs, with the film still strained.", "shortest_distance_across_A": "The shortest distance between an atom of the substrate and one of the film.", "interface_dipole_eV": "How far joining raises the film's levels against the substrate's, from where a common vacuum level puts them.", "standard_errors": "Rough allowances for tied endings, a field in a slab, charge in r²SCAN's bands or a semimetal's gap on the k-mesh. They aren't statistical, and leave out the method's own error."}, "search": ["the learned potential PET-MAD, with D3's dispersion, relaxed 48 placings of 3 pairs of endings, and has a work of separation of 3.50 J/m² for this one", "Si ends, before relaxing and in one cell of its face, in Si, Si at 1.4 Å, Si at 2.7 Å", "Nb₃Si ends, before relaxing and in one cell of its face, in Nb₂Si, Nb₄Si at 0.6 Å, Nb₄Si at 0.8 Å, Nb₂Si at 1.4 Å", "the far face of Si, away from the interface, is capped with hydrogen, which the count of atoms includes"], "other_endings": ["in the same DFT with Nb₃Si ending in Nb, Nb₂Si at 0.9 Å, Nb₄Si at 1.4 Å, Nb₄Si at 1.7 Å (the cut goes through a plane of Nb₂Si, and leaves it partly filled, with Nb), which ranks 0.05 J/m² behind: electron barrier 0.47 eV, hole barrier 0.64 eV, dipole −0.58 eV and work of separation 3.24 J/m², with a bare work function of 4.07 eV for Nb₃Si and Si–Si nearest across (its joined cell's furthest atom, of Si, moved 2.24 Å; less sure, for states deep in a bare slab's gap and a rearranged joined cell)", "in the same DFT with Nb₃Si ending in NbSi, Nb₄Si at 0.5 Å, Nb₄Si at 0.8 Å, Nb₂Si at 1.3 Å (the cut goes through a plane of Nb₂Si, and leaves it partly filled, with NbSi), which ranks 0.21 J/m² behind: electron barrier 0.52 eV, hole barrier 0.59 eV, dipole −0.32 eV and work of separation 3.08 J/m², with a bare work function of 4.37 eV for Nb₃Si and Si–Si nearest across (its joined cell's furthest atom, of Si, moved 1.26 Å; less sure, for states deep in a bare slab's gap and a rearranged joined cell)", "another pair of endings ties with the first, in this ranking or in the potential's alone, so its values could have come first"], "bonding": "shortest distance across 2.45 Å (Si–Si, the film's atom first); contacts within 1.17 times their covalent radii and 0.7 Å of both atoms' shortest: Si–Si 3.4 per nm² at 2.45–2.54 Å, Nb–Si 30.5 per nm² at 2.48–3.14 Å", "structure": {"cell_A": [[3.84, 3.84, 0.0], [-15.361, 15.361, 0.0], [0.0, 0.0, 50.4]], "symbols": "Si Si Si Si Si Si Si Si Si Si Si Si Si Si Si Si Si H H Si Si Si Si Si Si Si Si Si Si Si Si Si Si Si Si Si H H Si Si Si Si Si Si Si Si Si Si Si Si Si Si Si Si Si H H Si Si Si Si Si Si Si Si Si Si Si Si Si Si Si Si Si H H Si Si Si Si Si Si Si Si Si Si Si Si Si Si Si Si Si H H Si Si Si Si Si Si Si Si Si Si Si Si Si Si Si Si Si H H Si Si Si Si Si Si Si Si Si Si Si Si Si Si Si Si Si H H Si Si Si Si Si Si Si Si Si Si Si Si Si Si Si Si Si H H Nb Nb Si Nb Nb Nb Nb Si Si Nb Nb Nb Nb Si Nb Nb Nb Nb Si Nb Nb Nb Nb Si Si Nb Nb Nb Nb Si Nb Nb Nb Nb Si Nb Nb Nb Nb Si Si Nb Nb Nb Nb Si Nb Nb Nb Nb Si Nb Nb Nb Nb Si Si Nb Nb Nb Nb Si Nb Nb Nb Nb Si Nb Nb Nb Nb Si Si Nb Nb Nb Nb Si Nb Nb Nb Nb Si Nb Nb Nb Nb Si Si Nb Nb Nb Nb Si Nb Nb", "substrate_atoms": 152, "positions_from_the_learned_potential_A": [[-9.6, 13.74, 8.29], [-11.52, 13.42, 9.58], [-7.68, 15.34, 10.93], [-9.6, 11.52, 12.29], [-9.6, 13.44, 13.64], [-11.52, 13.44, 15.0], [-11.52, 11.52, 16.36], [-9.6, 11.52, 17.72], [-9.6, 13.44, 19.08], [-11.52, 13.44, 20.43], [-11.52, 11.52, 21.79], [-9.6, 11.52, 23.15], [-9.6, 13.44, 24.51], [-11.5, 13.4, 25.87], [-11.37, 11.55, 27.34], [-9.44, 11.63, 28.87], [-8.47, 13.59, 29.81], [-9.61, 15.21, 8.06], [-9.6, 13.18, 6.91], [-13.44, 13.74, 8.29], [-11.52, 17.26, 9.58], [-11.52, 15.34, 10.93], [-9.6, 15.36, 12.29], [-9.6, 17.28, 13.64], [-11.52, 17.28, 15.0], [-11.52, 15.36, 16.36], [-9.6, 15.36, 17.72], [-9.6, 17.28, 19.08], [-11.52, 17.28, 20.43], [-11.52, 15.36, 21.79], [-9.6, 15.36, 23.15], [-9.6, 17.28, 24.51], [-11.5, 17.27, 25.86], [-11.43, 15.33, 27.19], [-9.52, 15.39, 28.58], [-10.02, 17.39, 29.62], [-13.45, 15.21, 8.06], [-9.6, 17.02, 6.91], [-5.76, 9.9, 8.29], [-7.68, 9.58, 9.58], [-3.84, 11.5, 10.93], [-5.76, 7.68, 12.29], [-5.76, 9.6, 13.64], [-7.68, 9.6, 15.0], [-3.84, 11.52, 16.36], [-5.76, 7.68, 17.72], [-5.76, 9.6, 19.08], [-7.68, 9.6, 20.43], [-7.68, 7.68, 21.79], [-5.76, 7.68, 23.15], [-5.76, 9.6, 24.51], [-7.68, 9.63, 25.85], [-7.59, 7.76, 27.27], [-5.72, 7.81, 28.82], [-7.59, 9.67, 29.13], [-5.77, 11.37, 8.06], [-5.76, 9.34, 6.91], [-9.6, 9.9, 8.29], [-7.68, 13.42, 9.58], [-7.68, 11.5, 10.93], [-5.76, 11.52, 12.29], [-5.76, 13.44, 13.64], [-7.68, 13.44, 15.0], [-7.68, 11.52, 16.36], [-5.76, 11.52, 17.72], [-5.76, 13.44, 19.08], [-7.68, 13.44, 20.43], [-7.68, 11.52, 21.79], [-5.76, 11.52, 23.15], [-5.76, 13.44, 24.51], [-7.65, 13.51, 25.89], [-7.69, 11.56, 27.21], [-5.72, 11.33, 28.48], [-6.05, 12.56, 30.43], [-9.61, 11.37, 8.06], [-5.76, 13.18, 6.91], [-1.92, 6.06, 8.29], [-3.84, 5.74, 9.58], [0.0, 7.66, 10.93], [-1.92, 3.84, 12.29], [-1.92, 5.76, 13.64], [-3.84, 5.76, 15.0], [-3.84, 3.84, 16.36], [-1.92, 3.84, 17.72], [-1.92, 5.76, 19.08], [-3.84, 5.76, 20.43], [-3.84, 3.84, 21.79], [-1.92, 3.84, 23.15], [-1.92, 5.76, 24.51], [-3.87, 5.75, 25.83], [-0.1, 7.65, 27.15], [-2.06, 3.88, 28.54], [-2.85, 5.81, 29.83], [-1.93, 7.53, 8.06], [-1.92, 5.5, 6.91], [-5.76, 6.06, 8.29], [-3.84, 9.58, 9.58], [-3.84, 7.66, 10.93], [-1.92, 7.68, 12.29], [-5.76, 5.76, 13.64], [-3.84, 9.6, 15.0], [-3.84, 7.68, 16.36], [-1.92, 7.68, 17.72], [-5.76, 5.76, 19.08], [-3.84, 9.6, 20.43], [-3.84, 7.68, 21.79], [-1.92, 7.68, 23.15], [-5.76, 5.76, 24.51], [-3.84, 9.63, 25.87], [-4.02, 7.68, 27.16], [-2.09, 7.65, 28.41], [-2.98, 9.56, 29.56], [-5.77, 7.53, 8.06], [-1.92, 9.34, 6.91], [1.92, 2.22, 8.29], [-0.0, 1.9, 9.58], [-11.52, 19.18, 10.93], [-13.44, 15.36, 12.29], [1.92, 1.92, 13.64], [0.0, 1.92, 15.0], [0.0, 0.0, 16.36], [-13.44, 15.36, 17.72], [-13.44, 17.28, 19.08], [0.0, 1.92, 20.43], [3.84, 3.84, 21.79], [-13.44, 15.36, 23.15], [1.92, 1.92, 24.51], [-0.04, 1.89, 25.86], [-11.54, 19.18, 27.24], [-13.38, 15.48, 28.48], [-13.39, 17.09, 30.24], [1.91, 3.69, 8.06], [-13.44, 17.02, 6.91], [-1.92, 2.22, 8.29], [-0.0, 5.74, 9.58], [0.0, 3.82, 10.93], [1.92, 3.84, 12.29], [1.92, 5.76, 13.64], [0.0, 5.76, 15.0], [0.0, 3.84, 16.36], [1.92, 3.84, 17.72], [-1.92, 1.92, 19.08], [0.0, 5.76, 20.43], [0.0, 3.84, 21.79], [1.92, 3.84, 23.15], [1.92, 5.76, 24.51], [-0.01, 5.7, 25.86], [-0.08, 3.77, 27.24], [1.86, 3.53, 28.58], [1.65, 5.58, 29.51], [-1.93, 3.69, 8.06], [1.92, 5.5, 6.91], [-8.62, 15.67, 43.03], [-1.39, 4.73, 43.02], [-11.17, 15.93, 43.49], [-6.5, 11.1, 42.89], [-13.41, 14.35, 42.99], [-5.64, 8.2, 42.77], [-0.55, 7.36, 42.79], [0.38, 0.97, 43.09], [-8.15, 8.89, 42.9], [-3.56, 6.23, 42.79], [1.76, 5.4, 42.61], [-9.62, 10.96, 42.57], [-12.7, 17.9, 42.55], [-7.97, 13.15, 42.39], [-2.65, 8.99, 42.22], [-10.5, 13.63, 42.06], [0.21, 2.94, 41.28], [-4.25, 10.69, 41.17], [-0.16, 5.48, 40.97], [-10.99, 16.07, 40.88], [-2.34, 3.77, 40.63], [-8.08, 15.11, 40.56], [-7.1, 9.85, 40.61], [-4.48, 5.12, 40.62], [-12.61, 13.81, 40.54], [-6.0, 12.91, 40.51], [-5.03, 7.65, 40.38], [-14.6, 15.41, 40.57], [-2.24, 6.75, 40.25], [-12.91, 17.5, 39.98], [-8.82, 12.09, 40.0], [2.06, 4.64, 39.8], [-2.66, 9.27, 38.98], [-10.55, 13.75, 38.9], [-5.15, 9.75, 38.85], [-0.47, 5.05, 38.5], [-7.28, 8.03, 38.36], [0.41, 2.24, 38.35], [-9.72, 16.62, 38.33], [-8.78, 10.07, 38.35], [-2.12, 2.84, 38.18], [-12.7, 15.5, 38.2], [-7.47, 14.51, 38.18], [-3.62, 4.88, 38.17], [-6.59, 11.68, 37.93], [-1.88, 7.01, 37.65], [-11.89, 18.35, 37.64], [-4.4, 7.45, 37.54], [-9.07, 12.12, 36.7], [1.84, 4.63, 36.59], [-9.52, 14.63, 36.58], [-4.84, 9.92, 36.3], [-11.64, 12.89, 36.06], [-2.0, 9.05, 36.06], [-1.02, 3.81, 36.03], [-13.66, 14.4, 36.06], [-6.47, 7.75, 35.88], [0.1, 6.84, 35.92], [1.07, 1.57, 35.86], [-8.52, 9.22, 35.88], [-11.46, 16.05, 35.65], [-6.8, 11.31, 35.37], [-2.75, 6.03, 35.38], [-7.26, 13.82, 35.24], [-11.9, 18.52, 34.41], [-4.4, 7.69, 34.32], [0.97, 3.63, 34.24], [-9.81, 14.23, 34.02], [-1.12, 1.92, 33.66], [-8.9, 11.42, 33.81], [-3.57, 10.53, 33.7], [-2.63, 3.98, 33.81], [-11.44, 12.04, 33.63], [-6.57, 9.35, 33.56], [-1.37, 8.49, 33.58], [-12.87, 14.12, 33.56], [-0.39, 5.62, 33.39], [-11.14, 16.24, 33.09], [-5.75, 12.12, 33.08], [-13.66, 16.69, 32.95], [-2.9, 6.13, 32.33], [-7.51, 13.77, 32.18], [-3.46, 8.61, 31.94], [1.28, 3.89, 31.59], [-5.46, 6.9, 31.42], [-11.29, 18.33, 31.59], [-10.38, 12.8, 31.42], [-7.58, 8.26, 31.41], [-0.34, 1.67, 31.18], [-9.22, 15.75, 31.32], [-8.3, 10.83, 31.29], [-2.21, 3.47, 31.3], [-5.4, 9.88, 30.66], [-0.54, 5.53, 30.84], [-11.98, 15.0, 30.92], [-1.13, 7.97, 30.8]], "relaxed_positions_A": [[-9.6, 13.74, 8.29], [-11.52, 13.42, 9.58], [-7.68, 15.34, 10.93], [-9.6, 11.52, 12.29], [-9.6, 13.44, 13.64], [-11.52, 13.44, 15.0], [-11.52, 11.52, 16.36], [-9.6, 11.52, 17.72], [-9.6, 13.44, 19.08], [-11.52, 13.44, 20.43], [-11.52, 11.52, 21.79], [-9.6, 11.52, 23.15], [-9.6, 13.44, 24.51], [-11.5, 13.4, 25.88], [-11.42, 11.56, 27.37], [-9.48, 11.72, 28.9], [-8.4, 13.67, 29.78], [-9.61, 15.21, 8.06], [-9.6, 13.18, 6.91], [-13.44, 13.74, 8.29], [-11.52, 17.26, 9.58], [-11.52, 15.34, 10.93], [-9.6, 15.36, 12.29], [-9.6, 17.28, 13.64], [-11.52, 17.28, 15.0], [-11.52, 15.36, 16.36], [-9.6, 15.36, 17.72], [-9.6, 17.28, 19.08], [-11.52, 17.28, 20.43], [-11.52, 15.36, 21.79], [-9.6, 15.36, 23.15], [-9.6, 17.28, 24.51], [-11.49, 17.28, 25.86], [-11.46, 15.35, 27.18], [-9.59, 15.43, 28.62], [-10.15, 17.41, 29.65], [-13.45, 15.21, 8.06], [-9.6, 17.02, 6.91], [-5.76, 9.9, 8.29], [-7.68, 9.58, 9.58], [-3.84, 11.5, 10.93], [-5.76, 7.68, 12.29], [-5.76, 9.6, 13.64], [-7.68, 9.6, 15.0], [-3.84, 11.52, 16.36], [-5.76, 7.68, 17.72], [-5.76, 9.6, 19.08], [-7.68, 9.6, 20.43], [-7.68, 7.68, 21.79], [-5.76, 7.68, 23.15], [-5.76, 9.6, 24.51], [-7.68, 9.64, 25.86], [-7.59, 7.76, 27.29], [-5.7, 7.84, 28.84], [-7.58, 9.71, 29.13], [-5.77, 11.37, 8.06], [-5.76, 9.34, 6.91], [-9.6, 9.9, 8.29], [-7.68, 13.42, 9.58], [-7.68, 11.5, 10.93], [-5.76, 11.52, 12.29], [-5.76, 13.44, 13.64], [-7.68, 13.44, 15.0], [-7.68, 11.52, 16.36], [-5.76, 11.52, 17.72], [-5.76, 13.44, 19.08], [-7.68, 13.44, 20.43], [-7.68, 11.52, 21.79], [-5.76, 11.52, 23.15], [-5.76, 13.44, 24.51], [-7.66, 13.51, 25.91], [-7.73, 11.56, 27.25], [-5.72, 11.38, 28.51], [-6.02, 12.61, 30.44], [-9.61, 11.37, 8.06], [-5.76, 13.18, 6.91], [-1.92, 6.06, 8.29], [-3.84, 5.74, 9.58], [0.0, 7.66, 10.93], [-1.92, 3.84, 12.29], [-1.92, 5.76, 13.64], [-3.84, 5.76, 15.0], [-3.84, 3.84, 16.36], [-1.92, 3.84, 17.72], [-1.92, 5.76, 19.08], [-3.84, 5.76, 20.43], [-3.84, 3.84, 21.79], [-1.92, 3.84, 23.15], [-1.92, 5.76, 24.51], [-3.87, 5.75, 25.84], [-0.09, 7.64, 27.14], [-2.07, 3.89, 28.53], [-2.72, 5.8, 29.84], [-1.93, 7.53, 8.06], [-1.92, 5.5, 6.91], [-5.76, 6.06, 8.29], [-3.84, 9.58, 9.58], [-3.84, 7.66, 10.93], [-1.92, 7.68, 12.29], [-5.76, 5.76, 13.64], [-3.84, 9.6, 15.0], [-3.84, 7.68, 16.36], [-1.92, 7.68, 17.72], [-5.76, 5.76, 19.08], [-3.84, 9.6, 20.43], [-3.84, 7.68, 21.79], [-1.92, 7.68, 23.15], [-5.76, 5.76, 24.51], [-3.84, 9.63, 25.87], [-4.01, 7.67, 27.17], [-2.07, 7.65, 28.42], [-2.94, 9.58, 29.57], [-5.77, 7.53, 8.06], [-1.92, 9.34, 6.91], [1.92, 2.22, 8.29], [-0.0, 1.9, 9.58], [-11.52, 19.18, 10.93], [-13.44, 15.36, 12.29], [1.92, 1.92, 13.64], [0.0, 1.92, 15.0], [0.0, 0.0, 16.36], [-13.44, 15.36, 17.72], [-13.44, 17.28, 19.08], [0.0, 1.92, 20.43], [3.84, 3.84, 21.79], [-13.44, 15.36, 23.15], [1.92, 1.92, 24.51], [-0.03, 1.89, 25.86], [-11.52, 19.18, 27.26], [-13.37, 15.51, 28.52], [-13.35, 17.15, 30.28], [1.91, 3.69, 8.06], [-13.44, 17.02, 6.91], [-1.92, 2.22, 8.29], [-0.0, 5.74, 9.58], [0.0, 3.82, 10.93], [1.92, 3.84, 12.29], [1.92, 5.76, 13.64], [0.0, 5.76, 15.0], [0.0, 3.84, 16.36], [1.92, 3.84, 17.72], [-1.92, 1.92, 19.08], [0.0, 5.76, 20.43], [0.0, 3.84, 21.79], [1.92, 3.84, 23.15], [1.92, 5.76, 24.51], [-0.01, 5.7, 25.85], [-0.07, 3.79, 27.24], [1.87, 3.54, 28.57], [1.76, 5.58, 29.53], [-1.93, 3.69, 8.06], [1.92, 5.5, 6.91], [-8.58, 15.65, 43.06], [-1.34, 4.71, 43.05], [-11.13, 15.91, 43.52], [-6.46, 11.08, 42.91], [-13.37, 14.33, 43.01], [-5.6, 8.18, 42.8], [-0.51, 7.34, 42.82], [0.42, 0.95, 43.12], [-8.11, 8.87, 42.93], [-3.52, 6.21, 42.81], [1.8, 5.38, 42.64], [-9.58, 10.94, 42.6], [-12.66, 17.88, 42.58], [-7.93, 13.13, 42.42], [-2.61, 8.97, 42.24], [-10.46, 13.61, 42.09], [0.25, 2.92, 41.31], [-4.2, 10.67, 41.2], [-0.12, 5.46, 40.99], [-10.95, 16.05, 40.91], [-2.3, 3.75, 40.66], [-8.04, 15.09, 40.58], [-7.06, 9.83, 40.64], [-4.44, 5.1, 40.65], [-12.57, 13.79, 40.57], [-5.96, 12.89, 40.54], [-4.99, 7.63, 40.41], [-14.56, 15.39, 40.59], [-2.19, 6.73, 40.28], [-12.87, 17.47, 40.0], [-8.78, 12.07, 40.03], [2.1, 4.62, 39.83], [-2.62, 9.25, 39.01], [-10.51, 13.73, 38.93], [-5.11, 9.73, 38.88], [-0.43, 5.03, 38.52], [-7.24, 8.01, 38.39], [0.45, 2.22, 38.38], [-9.68, 16.6, 38.35], [-8.74, 10.05, 38.38], [-2.08, 2.82, 38.2], [-12.66, 15.48, 38.23], [-7.43, 14.49, 38.2], [-3.58, 4.86, 38.2], [-6.55, 11.66, 37.96], [-1.84, 6.99, 37.68], [-11.85, 18.33, 37.67], [-4.36, 7.43, 37.57], [-9.03, 12.1, 36.73], [1.88, 4.61, 36.62], [-9.48, 14.61, 36.61], [-4.8, 9.9, 36.33], [-11.6, 12.86, 36.09], [-1.96, 9.03, 36.09], [-0.98, 3.79, 36.06], [-13.62, 14.38, 36.08], [-6.44, 7.73, 35.91], [0.12, 6.8, 35.95], [1.1, 1.56, 35.88], [-8.49, 9.23, 35.91], [-11.44, 16.03, 35.67], [-6.76, 11.3, 35.39], [-2.74, 5.99, 35.43], [-7.23, 13.83, 35.24], [-11.87, 18.52, 34.46], [-4.38, 7.67, 34.33], [0.98, 3.63, 34.26], [-9.74, 14.22, 34.04], [-1.1, 1.91, 33.68], [-8.85, 11.42, 33.81], [-3.56, 10.51, 33.73], [-2.62, 3.96, 33.84], [-11.4, 12.06, 33.63], [-6.55, 9.36, 33.59], [-1.37, 8.47, 33.59], [-12.85, 14.11, 33.58], [-0.4, 5.61, 33.41], [-11.11, 16.22, 33.11], [-5.74, 12.12, 33.1], [-13.64, 16.69, 32.96], [-2.89, 6.12, 32.35], [-7.49, 13.8, 32.16], [-3.46, 8.61, 31.94], [1.32, 3.92, 31.63], [-5.46, 6.9, 31.47], [-11.28, 18.35, 31.69], [-10.35, 12.85, 31.41], [-7.58, 8.28, 31.43], [-0.3, 1.67, 31.21], [-9.2, 15.77, 31.33], [-8.3, 10.83, 31.3], [-2.2, 3.47, 31.32], [-5.34, 9.92, 30.69], [-0.48, 5.55, 30.85], [-12.05, 15.0, 30.92], [-1.11, 7.98, 30.86]], "largest_force_eV_per_A": 0.032}, "notes_on_the_results": {"warnings": ["Alone, the slab of Si has states deep in its gap, as a face that isn't fully reconstructed does. Its bare levels, the dipole and the work may therefore be far from a real surface's, and so may the line-up where the crystals hardly bond.", "The joined cell has rearranged, moving an atom of Si in Si by 2.0 Å, and another search could end elsewhere."]}, "run_times": ["structure search with the learned potential PET-MAD and D3 (248 atoms): 703 s on 16 vCPUs (AMD EPYC).", "r²SCAN+rVV10 potentials and edges of a bulk crystal in our DFT code (2 atoms): 5 s on 16 vCPUs (Intel Xeon).", "HSE06 band edges of a bulk crystal in our DFT code (2 atoms): 6 s on 16 vCPUs (Intel Xeon).", "r²SCAN+rVV10 relaxation of a slab in our DFT code, 7 runs (96 to 248 atoms): 211 to 2,569 s each on 16 vCPUs (AMD EPYC, Intel Xeon).", "r²SCAN+rVV10 single point of a slab in our DFT code, 3 runs (248 atoms): 341 to 382 s each on 60 vCPUs (Intel Xeon).", "r²SCAN+rVV10 single point of a slab in our DFT code, 4 runs (96 to 152 atoms): 124 to 445 s each on 16 vCPUs (Intel Xeon)."]}